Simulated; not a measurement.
{"material": "P2₁/c ZrO₂(11-1) on P2₁/c Ba₃As₁₄(001)", "family": "junctions of semiconductors and insulators", "design": {"substrate": "Ba3As14", "film": "ZrO2", "fit": 1}, "method": "One abrupt interface between two stoichiometric slabs in vacuum, at 0 K, with the film strained to the substrate. Indices are on the axes of each space group's standard setting. Each crystal was relaxed beforehand in r²SCAN+rVV10 in VASP. The learned potential PET-MAD ranked its faces and endings, and with D3 chose the arrangement, and but for magnetic metals and some other magnets set the film's thinning and inner displacements and each slab's far face, which DFT holds as they are. r²SCAN+rVV10 in our DFT code (PAW, 480 eV, dipole correction) relaxed up to 6 Å on each side of the interface, and the same atoms of each slab alone, for up to three pairs of endings. The values are those of the pair with the highest work of separation less the cost of its two cuts, which is the potential's less what the bare slabs gain in DFT. Band edges are those of the unstrained bulk crystals in HSE06, plus any spin–orbit shift from r²SCAN in VASP, lined up by the atoms' potentials in each slab's middle, and followed to the interface along any field there.", "check_against_measurements": {"summary": "The valence offsets were compared with published measurements on 103 pairs, whatever face was measured, and the conduction offsets on 40, many of them derived from measured gaps. They were 0.91 and 0.93 eV off (root mean square). Half of the valence offsets were within 0.38 eV, but 19 missed by over 1 eV, and the worst by 3.9 eV. Sorted afterwards, those with a face that is said to be made neutral by a partly filled plane, or with a warning of a field, did no better than predicting no change, and those with a gap of over 6 eV were about 1.2 eV off. The work and the dipole are unchecked. About a fifth of the library was added after this comparison: most of its magnets, ordered alloys and semimetals, every crystal of over 24 atoms, and those with Pr, Nd or a noble gas.", "properties": {"valence offset": {"bar": "missed, with a mean error in a change of 0.92 eV, against a bar of 0.35 and 1.76 for predicting no change", "least_change_taken_as_resolved": "0.95 eV"}, "conduction offset": {"bar": "missed, with a mean error in a change of 0.70 eV, against a bar of 0.35 and 1.42 for predicting no change", "least_change_taken_as_resolved": "0.95 eV"}}}, "warnings": ["Only those faces of Ba₃As₁₄ that have small cells were tried, so it may have one of lower energy.", "Nothing tests how far the two crystals would react in time, or whether this interface could be grown. Other faces, endings or oxygen contents can give very different values."], "caution": "Some of these results are doubtful; see the notes after them.", "substrate": {"formula": "Ba3As14", "space_group": "P2_1/c", "lattice_lengths_A": [6.878, 13.681, 12.175], "face": "(001)", "cells_in_the_ending": 1, "outer_planes_before_relaxing": "As₂, As₂ at 0.5 Å, As at 1.5 Å, BaAs at 2.4 Å (the cut goes through a plane of BaAs₃, and leaves it partly filled, with As₂)", "on_the_relaxed_bare_face": "each element's outermost atom lies at a depth of 0.0 Å for As and 2.5 Å for Ba", "hse06_gap_eV": 1.76, "r2scan_rvv10_gap_without_spin_orbit_coupling_eV": 1.4, "spin_orbit_coupling_included": true, "bare_ionisation_energy_eV": 6.01, "bare_electron_affinity_eV": 4.26}, "film": {"formula": "ZrO2", "space_group": "P2_1/c", "lattice_lengths_A": [5.141, 5.22, 5.318], "face": "(11-1)", "cells_in_the_ending": 1, "outer_planes_before_relaxing": "O, O₂ at 0.5 Å, Zr₂O at 1.0 Å, Zr₂O at 1.4 Å", "on_the_relaxed_bare_face": "each element's outermost atom lies at a depth of 0.0 Å for O and 0.9 Å for Zr", "note": "The lattice lengths are the unstrained crystal's, and the bare levels the strained film's.", "hse06_gap_eV": 5.2, "r2scan_rvv10_gap_without_spin_orbit_coupling_eV": 4.13, "spin_orbit_coupling_included": true, "bare_ionisation_energy_eV": 7.75, "bare_electron_affinity_eV": 2.55}, "fit": "2 cells of ZrO₂(11-1) on 1 of Ba₃As₁₄(001), with [101] along [100], in 94.1 Å² and 229 atoms; the film is strained by +4.5% and +1.2% in the plane and −1.8% along its normal", "values": {"valence_offset_eV": -1.93, "conduction_offset_eV": 1.52, "work_of_separation_J_per_m2": 0.35, "shortest_distance_across_A": 1.9, "interface_dipole_eV": -0.19, "alignment": "straddling (type I), with the lower conduction edge in Ba₃As₁₄ and the higher valence edge in Ba₃As₁₄"}, "standard_errors": {}, "definitions": {"valence_offset_eV": "The film's valence edge less the substrate's.", "conduction_offset_eV": "The film's conduction edge less the substrate's.", "work_of_separation_J_per_m2": "The energy to part the interface into two relaxed slabs, with the film still strained.", "shortest_distance_across_A": "The shortest distance between an atom of the substrate and one of the film.", "interface_dipole_eV": "How far joining raises the film's levels against the substrate's, from where a common vacuum level puts them."}, "search": ["the learned potential PET-MAD, with D3's dispersion, relaxed 32 placings, and has a work of separation of 0.36 J/m² for this one", "Ba₃As₁₄ ends, before relaxing and in one cell of its face, in As₂, As₂ at 0.5 Å, As at 1.5 Å, BaAs at 2.4 Å (the cut goes through a plane of BaAs₃, and leaves it partly filled, with As₂)", "ZrO₂ ends, before relaxing and in one cell of its face, in O, O₂ at 0.5 Å, Zr₂O at 1.0 Å, Zr₂O at 1.4 Å"], "other_endings": [], "bonding": "shortest distance across 1.90 Å (O–As, the film's atom first); contacts within 1.17 times their covalent radii and 0.7 Å of both atoms' shortest: O–As 1.1 per nm² at 1.90 Å, Zr–As 2.1 per nm² at 2.87–3.03 Å", "structure": {"cell_A": [[6.878, 0.0, 0.0], [0.0, 13.681, 0.0], [0.0, 0.0, 60.48]], "symbols": "As As As As As Ba As As Ba As As Ba As As As As As As As As As As Ba As As Ba As As Ba As As As As As As As As As As Ba As As Ba As As Ba As As As As As As As As As As Ba As As Ba As As Ba As As As As As As As As As As Ba As As Ba As As Ba As As As As As O O O Zr O Zr Zr O Zr O O O O O O Zr O Zr Zr O Zr O O O O O O Zr O Zr Zr O Zr O O O O O O Zr O Zr Zr O Zr O O O O O O Zr O Zr Zr O Zr O O O O O O Zr O Zr Zr O Zr O O O O O O Zr O Zr Zr O Zr O O O O O O Zr O Zr Zr O Zr O O O O O O Zr O Zr Zr O Zr O O O O O O Zr O Zr Zr O Zr O O O O O O Zr O Zr Zr O Zr O O O O O O Zr O Zr Zr O Zr O O O", "substrate_atoms": 85, "positions_from_the_learned_potential_A": [[4.5, 4.13, 6.97], [2.94, 2.39, 6.72], [6.38, 0.87, 7.33], [4.13, 0.27, 7.05], [6.06, 3.02, 8.42], [2.2, 4.53, 9.29], [2.97, 1.21, 9.01], [4.57, 2.4, 10.29], [0.15, 0.08, 10.46], [2.19, 11.07, 10.76], [3.77, 12.56, 11.74], [4.75, 9.08, 12.08], [0.85, 3.05, 11.87], [6.14, 4.86, 11.9], [2.92, 6.11, 12.26], [0.65, 6.89, 12.34], [0.81, 10.69, 12.72], [2.56, 3.9, 13.33], [2.63, 0.05, 13.66], [0.4, 12.86, 13.76], [4.06, 11.73, 14.14], [2.52, 9.88, 14.21], [5.49, 2.14, 14.25], [6.44, 5.76, 14.25], [1.14, 4.29, 15.27], [3.39, 6.84, 15.53], [5.64, 9.39, 15.79], [0.34, 7.92, 16.81], [1.29, 11.55, 16.82], [4.27, 3.81, 16.85], [2.72, 1.95, 16.93], [6.39, 0.82, 17.3], [4.15, 13.63, 17.4], [4.25, 9.83, 17.75], [5.99, 2.99, 18.35], [6.09, 6.79, 18.7], [3.85, 7.66, 18.8], [0.64, 8.79, 19.17], [5.97, 10.65, 19.25], [2.07, 4.7, 19.28], [3.02, 1.08, 19.29], [4.59, 2.55, 20.31], [6.85, 0.0, 20.57], [2.22, 11.13, 20.83], [3.8, 12.6, 21.84], [4.74, 8.98, 21.85], [0.84, 3.04, 21.89], [6.18, 4.89, 21.96], [2.96, 6.02, 22.33], [0.73, 6.89, 22.44], [0.82, 10.69, 22.78], [2.57, 3.85, 23.38], [2.67, 0.05, 23.73], [0.43, 12.86, 23.83], [4.09, 11.73, 24.2], [2.55, 9.88, 24.28], [5.53, 2.14, 24.31], [6.47, 5.76, 24.32], [1.17, 4.29, 25.34], [3.42, 6.84, 25.6], [5.68, 9.39, 25.86], [0.37, 7.92, 26.88], [1.32, 11.55, 26.88], [4.3, 3.81, 26.92], [2.75, 1.95, 26.99], [6.42, 0.82, 27.37], [4.15, 0.0, 27.61], [4.28, 9.78, 27.85], [6.03, 3.01, 28.39], [6.18, 6.78, 28.79], [3.92, 7.58, 28.92], [0.72, 8.8, 29.21], [6.01, 10.6, 29.31], [2.08, 4.63, 29.07], [3.06, 1.22, 29.47], [4.68, 2.72, 30.39], [6.69, 0.0, 30.59], [2.03, 11.21, 30.91], [3.84, 12.53, 31.69], [4.61, 9.27, 31.96], [0.69, 11.12, 32.99], [2.99, 0.35, 33.94], [0.63, 13.51, 33.68], [4.11, 11.86, 34.05], [2.45, 10.14, 34.32], [1.74, 8.61, 53.76], [5.54, 9.54, 53.25], [3.53, 6.01, 53.2], [3.48, 8.64, 52.86], [3.3, 10.72, 52.8], [1.93, 4.7, 52.61], [5.37, 5.44, 52.34], [0.45, 6.36, 52.62], [0.29, 8.47, 52.34], [0.53, 10.73, 51.79], [5.16, 7.47, 51.71], [2.29, 8.36, 51.3], [1.7, 4.44, 50.66], [5.67, 5.21, 50.25], [0.05, 8.68, 50.11], [3.7, 4.22, 49.75], [3.43, 6.33, 49.59], [5.4, 7.32, 49.54], [2.07, 7.92, 49.33], [4.04, 8.92, 49.24], [0.34, 4.14, 49.09], [0.57, 6.48, 48.75], [1.79, 10.02, 48.64], [2.33, 4.02, 48.23], [5.22, 6.88, 47.53], [2.31, 7.73, 47.12], [0.1, 4.4, 47.0], [0.33, 6.77, 46.66], [0.07, 8.85, 46.5], [2.03, 9.79, 46.41], [5.6, 10.47, 46.24], [4.12, 4.57, 46.16], [3.86, 6.66, 45.99], [4.09, 9.03, 45.66], [1.88, 5.69, 45.53], [5.85, 6.54, 45.12], [1.87, 9.4, 44.43], [5.84, 10.24, 44.01], [3.63, 6.91, 43.89], [3.86, 9.28, 43.55], [0.16, 4.53, 43.39], [2.12, 5.47, 43.3], [5.69, 6.15, 43.14], [0.77, 7.09, 43.05], [0.51, 9.18, 42.88], [4.18, 4.71, 42.55], [5.41, 8.21, 42.42], [2.5, 9.06, 42.01], [1.95, 5.08, 41.32], [5.91, 5.9, 40.92], [0.25, 9.45, 40.8], [3.94, 4.95, 40.46], [3.67, 7.02, 40.31], [5.64, 7.99, 40.22], [2.3, 8.62, 40.02], [4.28, 9.59, 39.96], [0.59, 4.89, 39.79], [0.79, 7.24, 39.47], [2.04, 10.71, 39.33], [2.59, 4.67, 38.88], [5.43, 7.5, 38.25], [2.54, 8.45, 37.85], [0.32, 5.25, 37.75], [0.55, 7.45, 37.22], [0.36, 9.57, 37.04], [2.36, 10.44, 37.15], [2.38, 4.43, 36.92], [4.45, 5.22, 36.67], [4.25, 7.39, 36.68], [4.34, 9.71, 36.5], [2.2, 6.41, 36.29], [6.0, 7.38, 35.76], [5.18, 1.77, 53.76], [2.1, 2.7, 53.25], [0.09, 12.85, 53.2], [0.05, 1.8, 52.86], [6.74, 3.88, 52.8], [5.37, 11.54, 52.61], [1.93, 12.28, 52.34], [3.89, 13.2, 52.62], [3.73, 1.63, 52.34], [3.97, 3.89, 51.79], [1.72, 0.63, 51.71], [5.73, 1.52, 51.3], [5.14, 11.28, 50.66], [2.23, 12.05, 50.25], [3.48, 1.84, 50.11], [0.26, 11.06, 49.75], [6.87, 13.17, 49.59], [1.96, 0.48, 49.54], [5.51, 1.08, 49.33], [0.6, 2.08, 49.24], [3.78, 10.99, 49.09], [4.01, 13.33, 48.75], [5.23, 3.18, 48.64], [5.77, 10.86, 48.23], [1.78, 0.04, 47.53], [5.75, 0.89, 47.12], [3.54, 11.24, 47.0], [3.77, 13.61, 46.66], [3.51, 2.01, 46.5], [5.47, 2.95, 46.41], [2.16, 3.63, 46.24], [0.68, 11.41, 46.16], [0.42, 13.5, 45.99], [0.65, 2.19, 45.66], [5.32, 12.53, 45.53], [2.42, 13.38, 45.12], [5.3, 2.56, 44.43], [2.4, 3.4, 44.01], [0.19, 0.07, 43.89], [0.42, 2.44, 43.55], [3.6, 11.37, 43.39], [5.56, 12.31, 43.3], [2.25, 12.99, 43.14], [4.21, 0.25, 43.05], [3.95, 2.34, 42.88], [0.74, 11.55, 42.55], [1.97, 1.37, 42.42], [5.94, 2.22, 42.01], [5.39, 11.92, 41.32], [2.48, 12.76, 40.9], [3.71, 2.61, 40.78], [0.51, 11.78, 40.46], [0.25, 0.19, 40.26], [2.2, 1.16, 40.18], [5.8, 1.81, 40.03], [0.85, 2.78, 39.97], [4.01, 11.66, 39.8], [4.26, 0.43, 39.44], [5.51, 3.9, 39.27], [6.0, 11.48, 38.92], [2.02, 0.8, 38.18], [6.06, 1.63, 37.82], [3.75, 11.96, 37.74], [4.08, 0.69, 37.34], [3.88, 2.74, 36.92], [5.82, 3.71, 37.18], [5.8, 11.17, 36.99], [0.95, 12.08, 36.87], [0.69, 0.38, 36.67], [0.77, 3.2, 36.29], [5.59, 13.24, 36.43], [2.64, 0.49, 35.79]], "relaxed_positions_A": [[4.5, 4.13, 6.97], [2.94, 2.39, 6.72], [6.38, 0.87, 7.33], [4.13, 0.27, 7.05], [6.06, 3.02, 8.42], [2.2, 4.53, 9.29], [2.97, 1.21, 9.01], [4.57, 2.4, 10.29], [0.15, 0.08, 10.46], [2.19, 11.07, 10.76], [3.77, 12.56, 11.74], [4.75, 9.08, 12.08], [0.85, 3.05, 11.87], [6.14, 4.86, 11.9], [2.92, 6.11, 12.26], [0.65, 6.89, 12.34], [0.81, 10.69, 12.72], [2.56, 3.9, 13.33], [2.63, 0.05, 13.66], [0.4, 12.86, 13.76], [4.06, 11.73, 14.14], [2.52, 9.88, 14.21], [5.49, 2.14, 14.25], [6.44, 5.76, 14.25], [1.14, 4.29, 15.27], [3.39, 6.84, 15.53], [5.64, 9.39, 15.79], [0.34, 7.92, 16.81], [1.29, 11.55, 16.82], [4.27, 3.81, 16.85], [2.72, 1.95, 16.93], [6.39, 0.82, 17.3], [4.15, 13.63, 17.4], [4.25, 9.83, 17.75], [5.99, 2.99, 18.35], [6.09, 6.79, 18.7], [3.85, 7.66, 18.8], [0.64, 8.79, 19.17], [5.97, 10.65, 19.25], [2.07, 4.7, 19.28], [3.02, 1.08, 19.29], [4.59, 2.55, 20.31], [6.85, 0.0, 20.57], [2.22, 11.13, 20.83], [3.8, 12.6, 21.84], [4.74, 8.98, 21.85], [0.84, 3.04, 21.89], [6.18, 4.89, 21.96], [2.96, 6.02, 22.33], [0.73, 6.89, 22.44], [0.82, 10.69, 22.78], [2.57, 3.85, 23.38], [2.67, 0.05, 23.73], [0.43, 12.86, 23.83], [4.09, 11.73, 24.2], [2.55, 9.88, 24.28], [5.53, 2.14, 24.31], [6.47, 5.76, 24.32], [1.17, 4.29, 25.34], [3.42, 6.84, 25.6], [5.68, 9.39, 25.86], [0.37, 7.92, 26.88], [1.32, 11.55, 26.88], [4.3, 3.81, 26.92], [2.75, 1.95, 26.99], [6.42, 0.82, 27.37], [4.16, 0.0, 27.59], [4.27, 9.77, 27.85], [6.04, 3.01, 28.37], [6.16, 6.78, 28.77], [3.9, 7.58, 28.9], [0.72, 8.8, 29.22], [6.02, 10.62, 29.26], [2.08, 4.65, 29.07], [3.08, 1.2, 29.47], [4.7, 2.71, 30.37], [6.69, -0.06, 30.62], [2.03, 11.15, 30.92], [3.76, 12.6, 31.67], [4.66, 9.36, 31.95], [0.63, 11.16, 33.01], [2.98, 0.31, 33.98], [0.61, 13.52, 33.73], [4.06, 11.82, 34.06], [2.36, 10.14, 34.33], [1.74, 8.61, 53.78], [5.54, 9.54, 53.27], [3.52, 6.01, 53.22], [3.48, 8.64, 52.88], [3.3, 10.72, 52.83], [1.93, 4.7, 52.63], [5.37, 5.44, 52.36], [0.45, 6.35, 52.65], [0.29, 8.47, 52.36], [0.52, 10.73, 51.82], [5.16, 7.47, 51.73], [2.28, 8.36, 51.32], [1.69, 4.43, 50.68], [5.67, 5.21, 50.27], [0.04, 8.68, 50.13], [3.69, 4.22, 49.78], [3.43, 6.32, 49.62], [5.39, 7.32, 49.56], [2.07, 7.92, 49.36], [4.04, 8.92, 49.27], [0.34, 4.14, 49.11], [0.57, 6.48, 48.77], [1.79, 10.02, 48.66], [2.32, 4.02, 48.25], [5.21, 6.88, 47.56], [2.31, 7.73, 47.15], [0.09, 4.39, 47.02], [0.33, 6.76, 46.69], [0.07, 8.85, 46.52], [2.03, 9.79, 46.43], [5.6, 10.47, 46.27], [4.12, 4.57, 46.18], [3.86, 6.66, 46.01], [4.09, 9.03, 45.68], [1.88, 5.69, 45.55], [5.85, 6.54, 45.14], [1.86, 9.4, 44.45], [5.84, 10.24, 44.04], [3.62, 6.91, 43.91], [3.85, 9.28, 43.58], [0.16, 4.52, 43.41], [2.12, 5.47, 43.33], [5.68, 6.15, 43.16], [0.77, 7.09, 43.08], [0.51, 9.18, 42.91], [4.18, 4.71, 42.57], [5.4, 8.21, 42.45], [2.5, 9.06, 42.04], [1.95, 5.07, 41.34], [5.91, 5.9, 40.95], [0.25, 9.45, 40.82], [3.93, 4.95, 40.48], [3.66, 7.02, 40.33], [5.63, 8.0, 40.24], [2.3, 8.62, 40.04], [4.28, 9.59, 39.98], [0.58, 4.91, 39.81], [0.78, 7.24, 39.5], [2.04, 10.71, 39.36], [2.59, 4.68, 38.9], [5.43, 7.5, 38.28], [2.52, 8.45, 37.87], [0.33, 5.25, 37.77], [0.54, 7.46, 37.24], [0.35, 9.59, 37.08], [2.34, 10.46, 37.18], [2.38, 4.43, 36.94], [4.43, 5.23, 36.69], [4.22, 7.41, 36.71], [4.32, 9.71, 36.54], [2.2, 6.43, 36.31], [5.99, 7.39, 35.79], [5.18, 1.77, 53.78], [2.1, 2.7, 53.27], [0.08, 12.85, 53.22], [0.04, 1.8, 52.88], [6.74, 3.88, 52.83], [5.37, 11.54, 52.63], [1.93, 12.28, 52.36], [3.89, 13.19, 52.65], [3.73, 1.63, 52.36], [3.96, 3.89, 51.82], [1.72, 0.63, 51.73], [5.72, 1.52, 51.32], [5.13, 11.28, 50.68], [2.23, 12.05, 50.27], [3.48, 1.84, 50.13], [0.25, 11.06, 49.78], [6.87, 13.16, 49.62], [1.95, 0.48, 49.56], [5.51, 1.08, 49.36], [0.6, 2.08, 49.27], [3.78, 10.98, 49.11], [4.01, 13.32, 48.77], [5.23, 3.17, 48.66], [5.76, 10.86, 48.25], [1.77, 0.04, 47.56], [5.75, 0.88, 47.15], [3.53, 11.23, 47.02], [3.77, 13.61, 46.69], [3.51, 2.01, 46.52], [5.47, 2.95, 46.43], [2.16, 3.63, 46.27], [0.68, 11.41, 46.18], [0.42, 13.5, 46.01], [0.65, 2.19, 45.68], [5.32, 12.53, 45.55], [2.41, 13.38, 45.14], [5.3, 2.56, 44.45], [2.4, 3.4, 44.04], [0.18, 0.07, 43.91], [0.42, 2.44, 43.58], [3.59, 11.36, 43.41], [5.56, 12.31, 43.33], [2.25, 12.99, 43.16], [4.21, 0.25, 43.08], [3.95, 2.33, 42.91], [0.74, 11.55, 42.57], [1.96, 1.37, 42.45], [5.94, 2.21, 42.04], [5.39, 11.92, 41.34], [2.47, 12.76, 40.93], [3.71, 2.62, 40.81], [0.5, 11.78, 40.48], [0.24, 0.19, 40.28], [2.19, 1.17, 40.21], [5.79, 1.81, 40.05], [0.85, 2.79, 39.99], [4.0, 11.67, 39.82], [4.25, 0.42, 39.47], [5.5, 3.91, 39.3], [5.99, 11.48, 38.95], [2.01, 0.81, 38.22], [6.04, 1.65, 37.85], [3.74, 11.97, 37.76], [4.06, 0.69, 37.37], [3.87, 2.76, 36.97], [5.8, 3.72, 37.19], [5.79, 11.18, 37.01], [0.95, 12.09, 36.92], [0.67, 0.39, 36.71], [0.76, 3.19, 36.32], [5.59, 13.25, 36.46], [2.64, 0.5, 35.84]], "largest_force_eV_per_A": 0.076}, "notes_on_the_results": {"warnings": ["Alone, the slab of Ba₃As₁₄ has states deep in its gap, as a face that isn't fully reconstructed does. Its bare levels, the dipole and the work may therefore be far from a real surface's, and so may the line-up where the crystals hardly bond."]}, "run_times": ["structure search with the learned potential PET-MAD and D3 (229 atoms): 633 s on 16 vCPUs (AMD EPYC).", "r²SCAN+rVV10 potentials and edges of a bulk crystal in our DFT code, 2 runs (12 to 34 atoms): 6 to 16 s each on 16 vCPUs (AMD EPYC).", "HSE06 band edges of a bulk crystal in our DFT code (34 atoms): 66 s on 60 vCPUs (Intel Xeon).", "HSE06 band edges of a bulk crystal in our DFT code (12 atoms): 7 s on 16 vCPUs (AMD EPYC).", "r²SCAN+rVV10 relaxation of a slab in our DFT code, 3 runs (85 to 229 atoms): 96 to 1,097 s each on 16 vCPUs (AMD EPYC, Intel Xeon).", "r²SCAN+rVV10 single point of a slab in our DFT code, 3 runs (85 to 229 atoms): 194 to 724 s each on 16 vCPUs (Intel Xeon)."]}